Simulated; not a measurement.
{"formula": "RbPdTe", "space_group": "C2/m", "property": "plasma frequency and Fermi velocity", "method": {"name": "r²SCAN+rVV10", "program": "The DFT code and BoltzTraP2 26.3.1", "known_error": "In our tests on 28 metals, its plasma frequencies missed the measured ones by 13% in the median and were mostly too high, most of all in the magnets Fe and FeSn, at 1.7 and 2.6 times the measured."}, "notes": ["BoltzTraP2 interpolated the bands from 2130 irreducible k-points. The sums over the Fermi surface are at 300 K, without spin–orbit coupling. The plasma frequency is Drude's, unscreened. All electrons are taken to have one mean free path λ, which isn't calculated. Correlations that make electrons heavier are left out."], "caution": "Some of these results are doubtful; see the notes after them.", "values": {"plasma_frequency_eV": 3.13, "rms_fermi_velocity_1e5_m_per_s": 5.95, "resistivity_times_mean_free_path_1e-16_ohm_m2": 32.5, "lowest_plasma_frequency_eV": 0.12, "highest_plasma_frequency_eV": 4.63, "resistivity_times_mean_free_path_along_best_axis_1e-16_ohm_m2": 16.0, "resistivity_times_mean_free_path_along_worst_axis_1e-16_ohm_m2": null}, "structure": {"cell": {"a": 13.425, "b": 4.625, "c": 6.536, "beta": 107.4}, "sites": [["Rb", "4i", 0.1063, 0, 0.295], ["Pd", "4i", 0.2073, 0, 0.8897], ["Te", "4i", 0.3772, 0, 0.2337]], "relaxed_in": "r²SCAN+rVV10", "starting_structure": "a guess, made by putting other elements into another crystal's structure, and relaxing or resizing it with learned potentials"}, "ground_state": {"method": "r²SCAN+rVV10", "program": "dft", "energy_above_hull_meV_per_atom": 33, "magnetic_order": "none"}, "notes_on_the_results": {"notes": ["The plasma frequency is 4.63 eV along b, 2.80 at 24° from [101] and 0.12 at 15° from [10−1], with a root mean square of 3.13. On their own k-mesh, these sums have 0.34 states per eV and atom at the Fermi level.", "The resistivity times λ is 16.0 × 10⁻¹⁶ Ω m² along b, 33.5 at 24° from [101] and 15000 at 15° from [10−1], with a harmonic mean of 32.5. A product of over 999 isn't given as a value, since it is only rough, and the k-mesh's noise can make it far too low.", "A plasma frequency under 0.2 eV may be mostly the k-mesh's noise.", "The remaining notes are on the crystal's structure and ground state.", "Learned potentials relaxed some other structures of this formula and put them higher, and DFT didn't calculate them, so one may still be lower."]}, "run_times": {"this_property": ["r²SCAN+rVV10 single point with band energies, 7 runs (6 atoms, 243 k-points): from 8 s (bands at 102 k-points) to 38 s (bands at 2,130 k-points) on 16 vCPUs, summing to 2.2 min.", "BoltzTraP2, band interpolation and Boltzmann transport, 4 runs (6 atoms, 3 bands): from 3 s (282 irreducible k-points) to 24 s (2,130 irreducible k-points) on 4 vCPUs (AMD EPYC), summing to 36 s.", "Together these used 38 vCPU-minutes."]}}